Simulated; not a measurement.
{"series": "OH replaced by X (8.6 per nm², or 3/4 for each (1×1) cell of the unreconstructed face), on GaN(0001), with OH on three in four of the top Ga atoms and H₂O on the rest", "what_changes": "the halogen X", "about": "These values are gathered from the members' own records, and the series may have further members that aren't given here. A pair of members is compared in the methods that have both. The methods disagree on it if two put it in opposite orders, each by more than any stated margin, and it's otherwise too close to tell if one is within that margin. Signs are counted likewise. A percentage is null where the mean size is within the margin. Agreement between methods doesn't show that they're right.", "quantities": [{"quantity": "the mean energy of OH(surface) + HX(g) → X(surface) + H₂O(g), in eV", "methods_and_checks": ["r²SCAN+rVV10, on the lowest structures that a search on learned potentials and DFT's relaxations found. A mean or a change counts from the starting surface. RPBE, rev-vdW-DF2 and HSE06 are single points on the r²SCAN+rVV10 structures and lattice, and of those only rev-vdW-DF2 has dispersion. The cell keeps the untreated lattice, so a modified layer can be strained. Energies have no zero-point, thermal or spin–orbit terms, and none is a barrier. These values haven't been checked against measurements. "], "members": [{"member": "F", "note": "The added atoms lie on the surface, and break none of its back bonds. Its own record lists a doubt.", "r²SCAN+rVV10": -0.2, "RPBE": -0.3, "rev-vdW-DF2": -0.17, "HSE06": -0.24}, {"member": "Cl", "note": "Back bonds broken in the cell, besides those of the atoms that were exchanged: 6. Added atoms that lie beneath a neighbour: 0. Atoms other than H, N, O, S and halogens that lie over 1.2 Å from the starting places that they best match: 2 Ga (up to 5.5 Å; 2 lifted by over 1.5 Å, and at most 2.8). New bonds to the starting surface's terminal groups aren't counted, though those can take part. The starting surface had 3 H₂O more. Its own record lists a doubt.", "r²SCAN+rVV10": -0.3, "RPBE": -0.3, "rev-vdW-DF2": -0.28, "HSE06": -0.32}, {"member": "Br", "note": "Back bonds broken in the cell, besides those of the atoms that were exchanged: 6. Added atoms that lie beneath a neighbour: 0. Atoms other than H, N, O, S and halogens that lie over 1.2 Å from the starting places that they best match: 2 Ga (up to 5.5 Å; 2 lifted by over 1.5 Å, and at most 2.8). New bonds to the starting surface's terminal groups aren't counted, though those can take part. The starting surface had 3 H₂O more. Its own record lists a doubt.", "r²SCAN+rVV10": -0.34, "RPBE": -0.27, "rev-vdW-DF2": -0.32, "HSE06": -0.33}], "agreement": {"margin": 0.03, "all methods": {"on_each_member's_sign": {"agree": 3, "disagree": 0}, "on_each_pair's_order": {"agree": 0, "disagree": 0, "too_close_to_tell": 3}}, "RPBE against r²SCAN+rVV10": {"on_each_member's_sign": {"agree": 3, "disagree": 0}, "on_each_pair's_order": {"agree": 0, "disagree": 0, "too_close_to_tell": 3}, "mean_difference": -0.01, "mean_absolute_difference_as_percent_of_the_mean_size": 20.2, "mean_absolute_difference_in_changes_between_members_as_percent_of_their_mean_size": 121.4}, "rev-vdW-DF2 against r²SCAN+rVV10": {"on_each_member's_sign": {"agree": 3, "disagree": 0}, "on_each_pair's_order": {"agree": 3, "disagree": 0}, "mean_difference": 0.0233, "mean_absolute_difference_as_percent_of_the_mean_size": 8.3, "mean_absolute_difference_in_changes_between_members_as_percent_of_their_mean_size": 7.1}, "HSE06 against r²SCAN+rVV10": {"on_each_member's_sign": {"agree": 3, "disagree": 0}, "on_each_pair's_order": {"agree": 2, "disagree": 0, "too_close_to_tell": 1}, "mean_difference": -0.0167, "mean_absolute_difference_as_percent_of_the_mean_size": 8.3, "mean_absolute_difference_in_changes_between_members_as_percent_of_their_mean_size": 35.7}}}, {"quantity": "the rise of the vacuum level over the slab's inside, in eV", "methods_and_checks": [{"for": ["F"], "about": "r²SCAN+rVV10, on the lowest structures that a search on learned potentials and DFT's relaxations found. A mean or a change counts from the starting surface. RPBE, rev-vdW-DF2 and HSE06 are single points on the r²SCAN+rVV10 structures and lattice, and of those only rev-vdW-DF2 has dispersion. The cell keeps the untreated lattice, so a modified layer can be strained. Energies have no zero-point, thermal or spin–orbit terms, and none is a barrier. These values haven't been checked against measurements. "}, {"for": ["Cl", "Br"], "about": "r²SCAN+rVV10, on the lowest structures that a search on learned potentials and DFT's relaxations found. A mean or a change counts from the starting surface. RPBE, rev-vdW-DF2 and HSE06 are single points on the r²SCAN+rVV10 structures and lattice, and of those only rev-vdW-DF2 has dispersion. The cell keeps the untreated lattice, so a modified layer can be strained. Energies have no zero-point, thermal or spin–orbit terms, and none is a barrier. These values haven't been checked against measurements. A rebuilt layer's shift of levels depends on the structure that its search ended in, which all the methods share. In 76 such layers a second search moved it by a mean 22% (0.24 eV) in r²SCAN+rVV10, and by up to 2 eV, with a change of sign. It moved 78 plain overlayers' shifts by a mean 4%, and seven of those by 0.05 to 0.5 eV."}], "members": [{"member": "F", "note": "Its own record lists a doubt.", "r²SCAN+rVV10": 1.73, "RPBE": 1.66, "rev-vdW-DF2": 1.68, "HSE06": 1.78}, {"member": "Cl", "note": "Its own record lists a doubt.", "RPBE": 1.16, "rev-vdW-DF2": 1.1, "HSE06": 1.15}, {"member": "Br", "note": "Its own record lists a doubt.", "r²SCAN+rVV10": 0.9, "RPBE": 0.86, "rev-vdW-DF2": 0.8, "HSE06": 0.85}]}, {"quantity": "the energy to take off GaX₃(g), in eV", "methods_and_checks": ["r²SCAN+rVV10. Each value is one local removal from the lowest structure that a search found, with ligands from within 5 Å. What stays behind was only relaxed, so a value is an upper bound, and can jump by several eV between members with the atom that was within reach and how well its hole heals. All the methods share those structures, so their agreement doesn't make such a jump a trend in etching. None has been checked against a measurement. RPBE, rev-vdW-DF2 and HSE06 are single points on the r²SCAN+rVV10 structures and lattice, and of those only rev-vdW-DF2 has dispersion. The cell keeps the untreated lattice, so a modified layer can be strained. Energies have no zero-point, thermal or spin–orbit terms, and none is a barrier."], "members": [{"member": "F", "note": "Bonds cut: 3 Ga–N and 2 Ga–F. It had 1 of its 3 ligands, and took 2 from other atoms. Its own record lists a doubt.", "r²SCAN+rVV10": 6.41, "RPBE": 4.48, "rev-vdW-DF2": 5.72, "HSE06": 5.5}, {"member": "Cl", "note": "Bonds cut: 2 Ga–O and 2 Ga–Cl. It had 2 of its 3 ligands, and took 1 from other atoms. Its own record lists a doubt.", "RPBE": 1.56, "HSE06": 2.95}, {"member": "Br", "note": "Bonds cut: 2 Ga–O and 2 Ga–Br. It had 2 of its 3 ligands, and took 1 from other atoms. With the rest in its lowest known form it would be 2.45 eV in r²SCAN+rVV10. Its own record lists a doubt.", "RPBE": 0.59, "rev-vdW-DF2": 2.77, "HSE06": 2.19}]}]}